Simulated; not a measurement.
{"formula": "TaO2", "space_group": "I4_1/a", "property": "Seebeck coefficient against doping and temperature", "of": {"carriers": "electrons"}, "method": {"name": "Boltzmann equation at a constant relaxation time, on HSE06's bands with spin–orbit coupling, as our own script fitted them to its levels and r²SCAN's", "program": "The DFT code and BoltzTraP2 26.3.1", "known_error": "In our tests on 16 doped crystals with gaps under 1 eV in r²SCAN, it missed 66 measured coefficients by 20 μV/K in the median, and nine in ten by under 70."}, "notes": ["BoltzTraP2 interpolated the bands from 139 k-points that symmetry leaves distinct, and misses further points near the edges by about 1 meV.", "Each mass is that of one parabolic band with as many electrons and the same conductivity or Seebeck coefficient. Those are of the electrons alone, and count the undoped crystal's own among them.", "The values without an axis are for grains of all orientations side by side.", "While one sign of carrier conducts, the coefficient depends on how the relaxation time changes with energy, and not on its length. The second set of values has scattering in proportion to the density of states, which in doped crystals missed measurements by more, nearly always falling short, and sometimes had the wrong sign.", "Doping only moves the Fermi level in the static crystal's bands, which is crude at 10²¹ per cm³. Phonon drag and polarons are left out, and whether the crystal can be so doped or so heated isn't calculated."], "caution": "Some of these results are doubtful; see the notes after them.", "structure": {"origin_choice": 2, "cell": {"a": 9.696, "c": 5.95}, "sites": [["Ta", "16f", 0.0107, 0.0064, 0.2749], ["O", "16f", 0.102, 0.4019, 0.0077], ["O", "16f", 0.1099, 0.3844, 0.4852]], "relaxed_in": "r²SCAN", "starting_structure": "a guess, made by putting other elements into another crystal's structure, and relaxing or resizing it with learned potentials"}, "values": {"net_doping_per_cm3": [1e+18, 1e+19, 1e+20, 1e+21], "seebeck_coefficient_microvolt_per_K": {"300 K": [-495, -301, -138, -50], "600 K": [-615, -418, -234, -95], "900 K": [-615, -487, -296, -133]}, "seebeck_coefficient_with_scattering_by_density_of_states_microvolt_per_K": {"300 K": [-417, -228, -76, -22], "600 K": [-526, -330, -151, -43], "900 K": [-566, -396, -208, -64]}, "seebeck_coefficient_by_axis_microvolt_per_K": {"a": {"300 K": [-496, -302, -138, -50], "600 K": [-616, -419, -234, -95], "900 K": [-651, -487, -296, -132]}, "c": {"300 K": [-494, -300, -136, -51], "600 K": [-614, -418, -234, -97], "900 K": [-481, -485, -296, -134]}}, "conductivity_over_relaxation_time_1e18_per_ohm_m_s": {"300 K": [0.043, 0.43, 4.1, 36], "600 K": [0.04, 0.4, 3.9, 35], "900 K": [0.048, 0.37, 3.6, 33]}, "conductivity_over_relaxation_time_by_axis_1e18_per_ohm_m_s": {"a": {"300 K": [0.052, 0.52, 4.9, 44], "600 K": [0.048, 0.48, 4.7, 42], "900 K": [0.057, 0.45, 4.4, 39]}, "c": {"300 K": [0.026, 0.25, 2.4, 21], "600 K": [0.023, 0.23, 2.3, 20], "900 K": [0.031, 0.22, 2.1, 19]}}, "undoped_seebeck_coefficient_microvolt_per_K": {"600 K": -704, "900 K": -518}, "undoped_seebeck_coefficient_with_scattering_by_density_of_states_microvolt_per_K": {"600 K": -889, "900 K": -606}, "undoped_seebeck_coefficient_by_axis_microvolt_per_K": {"a": {"600 K": -934, "900 K": -666}, "c": {"600 K": -121, "900 K": -125}}, "undoped_conductivity_over_relaxation_time_1e18_per_ohm_m_s": {"600 K": 0.00045, "900 K": 0.025}, "undoped_conductivity_over_relaxation_time_by_axis_1e18_per_ohm_m_s": {"a": {"600 K": 0.00048, "900 K": 0.027}, "c": {"600 K": 0.00038, "900 K": 0.02}}, "undoped_carriers_of_each_sign_per_cm3": {"600 K": 9700000000000000.0, "900 K": 5.8e+17}, "fermi_level_above_the_conduction_band_bottom_eV": {"300 K": [-0.08, -0.01, 0.07, 0.26], "600 K": [-0.22, -0.1, 0.03, 0.25], "900 K": [-0.38, -0.22, -0.03, 0.22]}, "conductivity_mass_in_electron_masses": {"300 K": [0.65, 0.66, 0.69, 0.78], "600 K": [0.71, 0.71, 0.72, 0.81], "900 K": [0.76, 0.76, 0.78, 0.87]}, "seebeck_mass_in_electron_masses": {"300 K": [1.0, 1.0, 1.2, 1.7], "600 K": [1.3, 1.3, 1.4, 1.7], "900 K": [1.5, 1.5, 1.5, 1.7]}, "highest_power_factor_over_relaxation_time_1e10_W_per_m_K2_s": {"300 K": 10, "600 K": 32, "900 K": 57}, "doping_at_that_power_factor_per_cm3": {"300 K": 5e+20, "600 K": 7e+20, "900 K": 1e+21}, "seebeck_coefficient_at_that_power_factor_microvolt_per_K": {"300 K": -73, "600 K": -113, "900 K": -135}, "with_a_coefficient_of_at_least_100_microvolt_per_K": {"highest_power_factor_over_relaxation_time_1e10_W_per_m_K2_s": {"300 K": 9.2}, "doping_at_that_power_factor_per_cm3": {"300 K": 2e+20}, "seebeck_coefficient_at_that_power_factor_microvolt_per_K": {"300 K": -100}}, "gap_of_these_bands_eV": 1.07}, "ground_state": {"method": "r²SCAN", "program": "dft", "energy_above_hull_meV_per_atom": 40, "magnetic_order": "none"}, "notes_on_the_results": {"notes": ["The bands are r²SCAN's, corrected by a fit to HSE06's own levels at 36 k-points. Near the edges the fit misses a point that is left out of it by about 4 meV, on average.", "The bands have a gap of 1.07 eV, against a gap of 0.39 eV in r²SCAN with spin–orbit coupling.", "Within 0.3 eV of their bottom, the conduction bands have minima at Γ (one valley), at Γ (one valley, 0.02 eV higher), at Γ (one valley, 0.11 eV higher) and at Γ (one valley, 0.15 eV higher).", "The undoped crystal's own electrons and holes change the coefficient by 10 μV/K or more up to 10¹⁸ per cm³ at 900 K, and the second set's often at heavier doping and lower temperature too. Those values hang on the gap, and on giving electrons and holes the same relaxation time.", "The undoped values hang on the gap, and the coefficient above all on the assumption that electrons and holes have the same relaxation time. At 600 K they hold only for a perfect crystal, since a real one's defects can outnumber so few carriers. At 600 K the coefficient can be tens of μV/K off, since the sums count no state over 18 kT from the Fermi level. At 300 K the gap is too wide for the sums to give them.", "The highest power factor is sought among the dopings of 10¹⁷ to 10²¹ per cm³ that give the coefficient the carriers' own sign, and leave the Fermi level within 0.5 eV of the gap. At 300 K its coefficient is under 100 μV/K in size, so the carriers' own conduction of heat would leave a poor thermoelectric.", "The remaining notes are on the crystal's structure and ground state.", "In r²SCAN, a gap as narrow as this crystal's is often half the real one, or less."]}, "run_times": {"this_property": ["r²SCAN+SOC single point with band energies, 6 runs (24 atoms, 81 k-points): from 14 s (bands at 6 k-points) to 41 s (bands at 60 k-points) on 16 vCPUs (AMD EPYC), summing to 2.6 min.", "Gaussian-process model of a hybrid's correction to the bands, 3 runs: 1 to 2 s each on 4 vCPUs (Intel Xeon), summing to 5 s.", "HSE06+SOC single point with band energies, 5 runs (24 atoms, 3×3×3 k-mesh, bands at 6 k-points, light settings): 91 s to 2.1 min each on 32 vCPUs (AMD EPYC), summing to 8.6 min.", "BoltzTraP2, band interpolation and Boltzmann transport (24 atoms, 9 bands, 139 irreducible k-points): 3 s on 4 vCPUs (Intel Xeon).", "BoltzTraP2, band interpolation and search for valleys (24 atoms, 9 bands, 139 irreducible k-points): 2 s on 4 vCPUs (Intel Xeon).", "Together these used 5.3 vCPU-hours."]}}